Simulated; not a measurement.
{"material": "P2₁/m V₂O₅(001) on I4/mmm La₂O₂Te(101)", "family": "junctions of semiconductors and insulators", "design": {"substrate": "La2O2Te", "film": "V2O5", "fit": 1}, "method": "One abrupt interface between two stoichiometric slabs in vacuum, at 0 K, with the film strained to the substrate. Indices are on the axes of each space group's standard setting. Each crystal was relaxed beforehand in r²SCAN+rVV10 in VASP. The learned potential PET-MAD ranked its faces and endings, and with D3 chose the arrangement, and but for magnetic metals and some other magnets set the film's thinning and inner displacements and each slab's far face, which DFT holds as they are. r²SCAN+rVV10 in our DFT code (PAW, 480 eV, dipole correction) relaxed up to 6 Å on each side of the interface, and the same atoms of each slab alone, for up to three pairs of endings. The values are those of the pair with the highest work of separation less the cost of its two cuts, which is the potential's less what the bare slabs gain in DFT. Band edges are those of the unstrained bulk crystals in HSE06, plus any spin–orbit shift from r²SCAN in VASP, lined up by the atoms' potentials in each slab's middle, and followed to the interface along any field there.", "check_against_measurements": {"summary": "The valence offsets were compared with published measurements on 103 pairs, whatever face was measured, and the conduction offsets on 40, many of them derived from measured gaps. They were 0.91 and 0.93 eV off (root mean square). Half of the valence offsets were within 0.38 eV, but 19 missed by over 1 eV, and the worst by 3.9 eV. Sorted afterwards, those with a face that is said to be made neutral by a partly filled plane, or with a warning of a field, did no better than predicting no change, and those with a gap of over 6 eV were about 1.2 eV off. The work and the dipole are unchecked. About a fifth of the library was added after this comparison: most of its magnets, ordered alloys and semimetals, every crystal of over 24 atoms, and those with Pr, Nd or a noble gas.", "properties": {"valence offset": {"bar": "missed, with a mean error in a change of 0.92 eV, against a bar of 0.35 and 1.76 for predicting no change", "least_change_taken_as_resolved": "0.95 eV"}, "conduction offset": {"bar": "missed, with a mean error in a change of 0.70 eV, against a bar of 0.35 and 1.42 for predicting no change", "least_change_taken_as_resolved": "0.95 eV"}}}, "known_limit": "Our DFT code often warns that a k-mesh, which is shifted off Γ, lacks the crystal's symmetry. For 107 bulk crystals with that warning, the HSE06 gaps were within 0.1 eV of VASP's. Its effect on the slabs is untested.", "warnings": ["Nothing tests how far the two crystals would react in time, or whether this interface could be grown. Other faces, endings or oxygen contents can give very different values."], "caution": "Some of these results are doubtful; see the notes after them.", "substrate": {"formula": "La2O2Te", "space_group": "I4/mmm", "lattice_lengths_A": [4.113, 4.113, 13.07], "face": "(101)", "cells_in_the_ending": 1, "outer_planes_before_relaxing": "La, O at 0.4 Å, Te at 1.3 Å, O at 2.3 Å", "on_the_relaxed_bare_face": "each element's outermost atom lies at a depth of 0.0 Å for La, 0.1 Å for O and 1.1 Å for Te", "hse06_gap_eV": 2.62, "r2scan_rvv10_gap_without_spin_orbit_coupling_eV": 2.46, "spin_orbit_coupling_included": true, "bare_ionisation_energy_eV": 2.99, "bare_electron_affinity_eV": 0.37}, "film": {"formula": "V2O5", "space_group": "P2_1/m", "lattice_lengths_A": [6.248, 3.549, 6.996], "face": "(001)", "cells_in_the_ending": 1, "outer_planes_before_relaxing": "O, VO at 1.5 Å, O₂ at 2.2 Å, V at 2.8 Å", "on_the_relaxed_bare_face": "each element's outermost atom lies at a depth of 0.0 Å for O and 1.5 Å for V", "note": "The lattice lengths are the unstrained crystal's, and the bare levels the strained film's.", "hse06_gap_eV": 2.83, "r2scan_rvv10_gap_without_spin_orbit_coupling_eV": 1.75, "spin_orbit_coupling_included": false, "bare_ionisation_energy_eV": 9.77, "bare_electron_affinity_eV": 6.94}, "fit": "4 cells of V₂O₅(001) on 3 of La₂O₂Te(101), with [120] along [1-3-1], in 84.5 Å² and 243 atoms; the film is strained by −1.3% and −3.5% in the plane and +4.5% along its normal", "values": {"valence_offset_eV": -2.77, "conduction_offset_eV": -2.56, "work_of_separation_J_per_m2": 0.89, "shortest_distance_across_A": 2.53, "interface_dipole_eV": 4.01, "alignment": "staggered (type II), with the lower conduction edge in V₂O₅ and the higher valence edge in La₂O₂Te"}, "standard_errors": {"valence_offset_eV": 0.2, "conduction_offset_eV": 0.2, "interface_dipole_eV": 0.2}, "definitions": {"valence_offset_eV": "The film's valence edge less the substrate's.", "conduction_offset_eV": "The film's conduction edge less the substrate's.", "work_of_separation_J_per_m2": "The energy to part the interface into two relaxed slabs, with the film still strained.", "shortest_distance_across_A": "The shortest distance between an atom of the substrate and one of the film.", "interface_dipole_eV": "How far joining raises the film's levels against the substrate's, from where a common vacuum level puts them.", "standard_errors": "Rough allowances for tied endings, a field in a slab, charge in r²SCAN's bands or a semimetal's gap on the k-mesh. They aren't statistical, and leave out the method's own error."}, "search": ["the learned potential PET-MAD, with D3's dispersion, relaxed 32 placings, and has a work of separation of 1.09 J/m² for this one", "La₂O₂Te ends, before relaxing and in one cell of its face, in La, O at 0.4 Å, Te at 1.3 Å, O at 2.3 Å", "V₂O₅ ends, before relaxing and in one cell of its face, in O, VO at 1.5 Å, O₂ at 2.2 Å, V at 2.8 Å"], "other_endings": [], "bonding": "shortest distance across 2.53 Å (O–La, the film's atom first); contacts within 1.17 times their covalent radii and 0.7 Å of both atoms' shortest: O–La 4.7 per nm² at 2.53–2.60 Å", "structure": {"cell_A": [[-6.17, -6.851, 0.0], [6.17, -6.851, 0.0], [0.0, 0.0, 56.0]], "symbols": "La O Te O La La O Te O La La O Te O La La O Te O La La O Te O La La O Te O La La O Te O La La O Te O La La O Te O La La O Te O La La O Te O La La O Te O La La O Te O La La O Te O La La O Te O La O O V O O V O O V O O V O O O O V O O V O O V O O V O O O O V O O V O O V O O V O O O O V O O V O O V O O V O O O O V O O V O O V O O V O O O O V O O V O O V O O V O O O O V O O V O O V O O V O O O O V O O V O O V O O V O O O O V O O V O O V O O V O O O O V O O V O O V O O V O O O O V O O V O O V O O V O O O O V O O V O O V O O V O O", "substrate_atoms": 75, "positions_from_the_learned_potential_A": [[-2.06, -6.45, 7.16], [-0.0, -5.45, 7.3], [4.11, -8.89, 8.22], [-2.06, -5.72, 9.26], [0.0, -4.55, 9.51], [-0.0, -0.61, 10.89], [-0.0, -6.27, 11.2], [-2.06, -3.15, 12.17], [-0.0, -0.03, 13.15], [0.0, -5.74, 13.51], [-0.0, -1.79, 14.75], [4.11, -7.5, 15.11], [-2.06, -4.38, 16.09], [-0.0, -1.26, 17.07], [4.11, -6.98, 17.43], [-0.0, -3.02, 18.68], [4.11, -8.73, 19.03], [-2.06, -5.62, 20.01], [0.0, -2.49, 20.95], [4.11, -8.17, 21.34], [-0.04, -4.17, 22.76], [-2.05, -2.97, 22.95], [-2.03, -6.84, 23.91], [-0.09, -3.3, 24.84], [-2.07, -2.34, 25.27], [2.06, -6.45, 7.16], [4.11, -5.45, 7.3], [-4.11, -8.89, 8.22], [2.06, -5.72, 9.26], [-2.06, -11.4, 9.51], [-2.06, -7.46, 10.89], [4.11, -6.27, 11.2], [2.06, -3.15, 12.17], [-2.06, -6.88, 13.15], [4.11, -5.74, 13.51], [-2.06, -8.64, 14.75], [-4.11, -7.5, 15.11], [2.06, -4.38, 16.09], [-2.06, -8.12, 17.07], [-4.11, -6.98, 17.43], [-2.06, -9.87, 18.68], [-4.11, -8.73, 19.03], [2.06, -5.62, 20.01], [-2.06, -9.36, 20.97], [-4.12, -8.21, 21.35], [-2.07, -11.05, 22.76], [2.04, -3.05, 22.95], [2.01, -6.79, 23.86], [-2.07, -10.29, 24.9], [2.04, -2.47, 25.26], [-0.0, -13.3, 7.16], [-4.11, -5.45, 7.3], [0.0, -8.89, 8.22], [0.0, -12.57, 9.26], [2.06, -11.4, 9.51], [2.06, -7.46, 10.89], [-4.11, -6.27, 11.2], [-0.0, -10.0, 12.17], [2.06, -6.88, 13.15], [-4.11, -5.74, 13.51], [2.06, -8.64, 14.75], [0.0, -7.5, 15.11], [0.0, -11.23, 16.09], [2.06, -8.12, 17.07], [0.0, -6.98, 17.43], [2.06, -9.87, 18.68], [-0.0, -8.73, 19.03], [-0.0, -12.47, 20.01], [2.06, -9.35, 20.95], [-0.0, -8.22, 21.37], [2.1, -11.04, 22.73], [0.01, -9.93, 22.96], [-0.01, -13.62, 23.86], [2.17, -10.21, 24.81], [0.03, -9.45, 25.3], [3.28, -6.15, 48.84], [-0.61, -6.16, 47.44], [3.67, -6.15, 47.33], [3.69, -7.87, 46.68], [1.84, -6.16, 46.54], [0.3, -6.16, 46.02], [0.02, -7.87, 45.45], [4.42, -6.15, 45.01], [4.12, -7.86, 44.46], [2.59, -7.86, 43.92], [0.76, -6.17, 43.76], [0.74, -7.91, 43.12], [5.06, -7.86, 43.04], [3.33, -6.08, 41.54], [1.07, -7.95, 41.59], [-0.65, -6.17, 40.1], [3.66, -6.14, 40.0], [3.65, -7.88, 39.34], [1.8, -6.24, 39.25], [0.29, -6.14, 38.67], [-0.0, -7.86, 38.11], [4.37, -6.16, 37.71], [4.08, -7.88, 37.16], [2.57, -7.78, 36.58], [0.73, -6.14, 36.48], [0.71, -7.89, 35.82], [5.02, -7.86, 35.73], [3.3, -6.08, 34.24], [1.03, -7.95, 34.28], [-0.69, -6.16, 32.83], [3.61, -6.12, 32.72], [3.65, -7.88, 32.03], [1.8, -6.14, 31.94], [0.23, -6.15, 31.46], [0.04, -7.79, 30.73], [4.38, -6.16, 30.42], [4.02, -7.87, 29.95], [2.49, -7.82, 29.43], [0.7, -6.14, 28.71], [0.73, -7.9, 28.53], [4.92, -7.88, 28.42], [1.31, -8.19, 27.03], [-2.89, -9.57, 48.84], [-0.61, -2.73, 47.44], [-2.5, -9.58, 47.33], [3.69, -4.44, 46.68], [1.84, -2.73, 46.54], [0.3, -2.74, 46.02], [0.02, -4.45, 45.45], [-1.75, -9.58, 45.01], [-2.05, -11.29, 44.46], [2.59, -4.44, 43.92], [0.76, -2.74, 43.76], [0.74, -4.48, 43.12], [-1.11, -11.28, 43.04], [-2.84, -9.5, 41.54], [1.07, -4.52, 41.59], [-0.65, -2.74, 40.1], [-2.51, -9.56, 40.0], [3.65, -4.46, 39.34], [1.8, -2.82, 39.25], [0.29, -2.72, 38.67], [-0.0, -4.43, 38.11], [-1.8, -9.59, 37.71], [-2.09, -11.31, 37.16], [2.57, -4.36, 36.58], [0.73, -2.72, 36.48], [0.71, -4.46, 35.82], [-1.15, -11.28, 35.73], [-2.87, -9.5, 34.24], [1.03, -4.52, 34.28], [-0.67, -2.79, 32.74], [-2.54, -9.51, 32.71], [3.67, -4.41, 32.06], [1.81, -2.74, 31.9], [0.29, -2.76, 31.34], [0.02, -4.5, 30.72], [-1.81, -9.54, 30.38], [-2.14, -11.28, 29.97], [2.48, -4.47, 29.45], [0.69, -2.69, 29.24], [0.78, -4.39, 28.5], [-1.23, -11.27, 28.5], [1.41, -4.12, 27.05], [-2.89, -6.15, 48.84], [-0.61, -13.01, 47.44], [-2.5, -6.15, 47.33], [-2.48, -7.87, 46.68], [-4.33, -6.16, 46.54], [0.3, -13.01, 46.02], [0.02, -1.02, 45.45], [-1.75, -6.15, 45.01], [-2.05, -7.86, 44.46], [-3.58, -7.86, 43.92], [-5.41, -6.17, 43.76], [0.74, -1.06, 43.12], [-1.11, -7.86, 43.04], [-2.84, -6.08, 41.54], [-5.1, -7.95, 41.59], [5.52, -6.17, 40.1], [-2.51, -6.14, 40.0], [-2.52, -7.88, 39.34], [-4.37, -6.24, 39.25], [0.29, -12.99, 38.67], [-0.0, -1.01, 38.11], [-1.8, -6.16, 37.71], [-2.09, -7.88, 37.16], [-3.6, -7.78, 36.58], [-5.44, -6.14, 36.48], [0.71, -1.04, 35.82], [-1.15, -7.86, 35.73], [-2.87, -6.08, 34.24], [-5.14, -7.95, 34.28], [5.49, -6.18, 32.83], [-2.6, -6.12, 32.71], [-2.54, -7.82, 32.01], [-4.39, -6.17, 31.92], [0.23, -13.01, 31.42], [-0.04, -1.02, 30.81], [-1.76, -6.14, 30.25], [-2.08, -7.86, 29.77], [-3.6, -7.85, 29.21], [-5.51, -6.16, 29.19], [0.58, -1.01, 28.6], [-1.11, -8.0, 28.31], [-5.17, -7.91, 27.04], [3.28, -9.57, 48.84], [-0.61, -9.59, 47.44], [3.67, -9.58, 47.33], [-2.48, -4.44, 46.68], [1.84, -9.58, 46.54], [0.3, -9.59, 46.02], [0.02, -11.3, 45.45], [-1.75, -2.73, 45.01], [-2.05, -4.44, 44.46], [-3.58, -4.44, 43.92], [0.76, -9.59, 43.76], [0.74, -11.33, 43.12], [-1.11, -4.43, 43.04], [3.33, -9.5, 41.54], [1.07, -11.37, 41.59], [-0.65, -9.59, 40.1], [3.66, -9.56, 40.0], [-2.52, -4.46, 39.34], [1.8, -9.67, 39.25], [0.29, -9.57, 38.67], [-0.0, -11.29, 38.11], [-1.8, -2.74, 37.71], [-2.09, -4.46, 37.16], [-3.6, -4.36, 36.58], [0.73, -9.57, 36.48], [0.71, -11.31, 35.82], [-1.15, -4.43, 35.73], [3.3, -9.5, 34.24], [1.03, -11.37, 34.28], [-0.67, -9.5, 32.76], [3.63, -9.58, 32.72], [-2.55, -4.45, 32.03], [1.81, -9.57, 31.91], [0.28, -9.55, 31.36], [-0.03, -11.29, 30.86], [-1.83, -2.76, 30.34], [-2.06, -4.44, 29.71], [-3.6, -4.47, 29.17], [0.7, -9.61, 29.28], [0.62, -11.29, 28.61], [-1.12, -4.31, 28.27], [0.85, -11.18, 27.02]], "relaxed_positions_A": [[-2.06, -6.45, 7.16], [-0.0, -5.45, 7.3], [4.11, -8.89, 8.22], [-2.06, -5.72, 9.26], [0.0, -4.55, 9.51], [-0.0, -0.61, 10.89], [-0.0, -6.27, 11.2], [-2.06, -3.15, 12.17], [0.0, -0.03, 13.15], [0.0, -5.74, 13.51], [0.0, -1.79, 14.75], [4.11, -7.5, 15.11], [-2.06, -4.38, 16.09], [0.0, -1.26, 17.07], [4.11, -6.98, 17.43], [0.0, -3.02, 18.68], [4.11, -8.73, 19.03], [-2.06, -5.62, 20.01], [-0.0, -2.51, 20.98], [4.11, -8.2, 21.35], [-0.03, -4.2, 22.74], [-2.05, -3.02, 22.97], [-2.03, -6.83, 23.98], [-0.09, -3.38, 24.88], [-2.06, -2.42, 25.27], [2.06, -6.45, 7.16], [4.11, -5.45, 7.3], [-4.11, -8.89, 8.22], [2.06, -5.72, 9.26], [-2.06, -11.4, 9.51], [-2.06, -7.46, 10.89], [4.11, -6.27, 11.2], [2.06, -3.15, 12.17], [-2.06, -6.88, 13.15], [4.11, -5.74, 13.51], [-2.06, -8.64, 14.75], [-4.11, -7.5, 15.11], [2.06, -4.38, 16.09], [-2.06, -8.12, 17.07], [-4.11, -6.98, 17.43], [-2.06, -9.87, 18.68], [-4.11, -8.73, 19.03], [2.06, -5.62, 20.01], [-2.06, -9.37, 20.99], [-4.11, -8.23, 21.37], [-2.06, -11.07, 22.75], [2.04, -3.09, 22.98], [2.04, -6.79, 23.89], [-2.06, -10.33, 24.93], [2.04, -2.56, 25.28], [-0.0, -13.3, 7.16], [-4.11, -5.45, 7.3], [0.0, -8.89, 8.22], [0.0, -12.57, 9.26], [2.06, -11.4, 9.51], [2.06, -7.46, 10.89], [-4.11, -6.27, 11.2], [0.0, -10.0, 12.17], [2.06, -6.88, 13.15], [-4.11, -5.74, 13.51], [2.06, -8.64, 14.75], [0.0, -7.5, 15.11], [0.0, -11.23, 16.09], [2.06, -8.12, 17.07], [0.0, -6.98, 17.43], [2.06, -9.87, 18.68], [0.0, -8.73, 19.03], [0.0, -12.47, 20.01], [2.06, -9.36, 20.98], [0.0, -8.23, 21.37], [2.09, -11.06, 22.72], [0.02, -9.95, 22.98], [-0.01, -13.63, 23.9], [2.15, -10.26, 24.85], [0.03, -9.48, 25.3], [3.25, -6.16, 48.85], [-0.64, -6.18, 47.46], [3.64, -6.17, 47.35], [3.65, -7.89, 46.69], [1.81, -6.18, 46.56], [0.27, -6.18, 46.03], [-0.01, -7.89, 45.47], [4.39, -6.17, 45.03], [4.09, -7.88, 44.48], [2.56, -7.88, 43.94], [0.73, -6.19, 43.78], [0.71, -7.93, 43.13], [5.02, -7.88, 43.05], [3.3, -6.1, 41.56], [1.04, -7.96, 41.6], [-0.68, -6.18, 40.11], [3.63, -6.16, 40.02], [3.62, -7.9, 39.35], [1.77, -6.26, 39.27], [0.26, -6.16, 38.68], [-0.03, -7.88, 38.13], [4.34, -6.18, 37.73], [4.05, -7.9, 37.17], [2.53, -7.8, 36.59], [0.69, -6.16, 36.5], [0.67, -7.91, 35.84], [4.99, -7.88, 35.74], [3.27, -6.1, 34.25], [1.0, -7.96, 34.3], [-0.68, -6.15, 32.83], [3.59, -6.14, 32.73], [3.64, -7.88, 32.07], [1.79, -6.15, 31.94], [0.23, -6.15, 31.44], [0.01, -7.83, 30.77], [4.38, -6.16, 30.46], [4.06, -7.87, 29.93], [2.51, -7.85, 29.4], [0.69, -6.15, 28.93], [0.74, -7.9, 28.58], [4.96, -7.89, 28.43], [1.23, -8.12, 27.05], [-2.92, -9.59, 48.85], [-0.64, -2.75, 47.46], [-2.53, -9.6, 47.35], [3.65, -4.46, 46.69], [1.81, -2.75, 46.56], [0.27, -2.75, 46.03], [-0.01, -4.47, 45.47], [-1.78, -9.6, 45.03], [-2.08, -11.31, 44.48], [2.56, -4.46, 43.94], [0.73, -2.76, 43.78], [0.71, -4.5, 43.13], [-1.14, -11.3, 43.05], [-2.87, -9.52, 41.56], [1.04, -4.54, 41.6], [-0.68, -2.76, 40.11], [-2.54, -9.58, 40.02], [3.62, -4.47, 39.35], [1.77, -2.84, 39.27], [0.26, -2.74, 38.68], [-0.03, -4.45, 38.13], [-1.83, -9.61, 37.73], [-2.12, -11.33, 37.17], [2.53, -4.38, 36.59], [0.69, -2.74, 36.5], [0.67, -4.48, 35.84], [-1.18, -11.3, 35.74], [-2.9, -9.52, 34.25], [1.0, -4.54, 34.3], [-0.68, -2.79, 32.78], [-2.55, -9.53, 32.73], [3.66, -4.42, 32.09], [1.8, -2.74, 31.93], [0.27, -2.75, 31.37], [-0.0, -4.48, 30.76], [-1.8, -9.55, 30.44], [-2.12, -11.29, 29.97], [2.5, -4.45, 29.46], [0.69, -2.7, 29.26], [0.78, -4.41, 28.55], [-1.22, -11.28, 28.52], [1.35, -4.23, 27.07], [-2.92, -6.16, 48.85], [-0.64, -13.03, 47.46], [-2.53, -6.17, 47.35], [-2.52, -7.89, 46.69], [-4.36, -6.18, 46.56], [0.27, -13.03, 46.03], [-0.01, -1.04, 45.47], [-1.78, -6.17, 45.03], [-2.08, -7.88, 44.48], [-3.61, -7.88, 43.94], [-5.44, -6.19, 43.78], [0.71, -1.07, 43.13], [-1.14, -7.88, 43.05], [-2.87, -6.1, 41.56], [-5.13, -7.96, 41.6], [5.49, -6.18, 40.11], [-2.54, -6.16, 40.02], [-2.55, -7.9, 39.35], [-4.4, -6.26, 39.27], [0.26, -13.01, 38.68], [-0.03, -1.03, 38.13], [-1.83, -6.18, 37.73], [-2.12, -7.9, 37.17], [-3.63, -7.8, 36.59], [-5.48, -6.16, 36.5], [0.67, -1.06, 35.84], [-1.18, -7.88, 35.74], [-2.9, -6.1, 34.25], [-5.17, -7.96, 34.3], [5.48, -6.19, 32.85], [-2.6, -6.13, 32.72], [-2.54, -7.83, 32.05], [-4.4, -6.17, 31.95], [0.23, -13.02, 31.43], [-0.06, -1.03, 30.84], [-1.75, -6.14, 30.33], [-2.08, -7.86, 29.83], [-3.61, -7.85, 29.28], [-5.51, -6.16, 29.23], [0.65, -1.01, 28.61], [-1.14, -7.96, 28.38], [-5.09, -7.89, 27.06], [3.25, -9.59, 48.85], [-0.64, -9.6, 47.46], [3.64, -9.6, 47.35], [-2.52, -4.46, 46.69], [1.81, -9.6, 46.56], [0.27, -9.61, 46.03], [-0.01, -11.32, 45.47], [-1.78, -2.75, 45.03], [-2.08, -4.46, 44.48], [-3.61, -4.46, 43.94], [0.73, -9.61, 43.78], [0.71, -11.35, 43.13], [-1.14, -4.45, 43.05], [3.3, -9.52, 41.56], [1.04, -11.39, 41.6], [-0.68, -9.61, 40.11], [3.63, -9.58, 40.02], [-2.55, -4.47, 39.35], [1.77, -9.69, 39.27], [0.26, -9.59, 38.68], [-0.03, -11.3, 38.13], [-1.83, -2.76, 37.73], [-2.12, -4.47, 37.17], [-3.63, -4.38, 36.59], [0.69, -9.59, 36.5], [0.67, -11.33, 35.84], [-1.18, -4.45, 35.74], [3.27, -9.52, 34.25], [1.0, -11.39, 34.3], [-0.68, -9.52, 32.8], [3.61, -9.58, 32.73], [-2.56, -4.45, 32.06], [1.8, -9.58, 31.94], [0.27, -9.57, 31.39], [-0.05, -11.3, 30.88], [-1.81, -2.76, 30.39], [-2.07, -4.44, 29.77], [-3.6, -4.46, 29.2], [0.69, -9.61, 29.29], [0.65, -11.29, 28.62], [-1.12, -4.35, 28.33], [0.87, -11.22, 27.04]], "largest_force_eV_per_A": 0.068}, "notes_on_the_results": {"warnings": ["The slab of La₂O₂Te carries a field, by which its levels are put 0.35 eV higher at the interface than in its middle. The values are less sure for that.", "In r²SCAN's narrower gaps the two crystals' bands overlap, so charge that passes between them may make the offsets too small."]}, "run_times": ["structure search with the learned potential PET-MAD and D3 (243 atoms): 588 s on 16 vCPUs (AMD EPYC).", "r²SCAN+rVV10 potentials and edges of a bulk crystal in our DFT code, 2 runs (5 to 14 atoms): 6 s each on 16 vCPUs (AMD EPYC).", "HSE06 band edges of a bulk crystal in our DFT code, 2 runs (5 to 14 atoms): 11 to 17 s each on 16 vCPUs (AMD EPYC, Intel Xeon).", "r²SCAN+rVV10 relaxation of a slab in our DFT code, 3 runs (75 to 243 atoms): 85 to 753 s each on 16 vCPUs (Intel Xeon).", "r²SCAN+rVV10 single point of a slab in our DFT code, 3 runs (75 to 243 atoms): 62 to 392 s each on 16 vCPUs (AMD EPYC, Intel Xeon)."]}